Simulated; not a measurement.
{"material": "R-3c Ga₂O₃(0001) on P4mm PbTiO₃(100)", "family": "junctions of semiconductors and insulators", "design": {"substrate": "PbTiO3", "film": "Ga2O3 R-3c", "fit": 1}, "method": "One abrupt interface between two stoichiometric slabs in vacuum, at 0 K, with the film strained to the substrate. Indices are on the axes of each space group's standard setting. Each crystal was relaxed beforehand in r²SCAN+rVV10 in VASP. The learned potential PET-MAD ranked its faces and endings, and with D3 chose the arrangement, and but for magnetic metals and some other magnets set the film's thinning and inner displacements and each slab's far face, which DFT holds as they are. r²SCAN+rVV10 in our DFT code (PAW, 480 eV, dipole correction) relaxed up to 6 Å on each side of the interface, and the same atoms of each slab alone, for up to three pairs of endings. The values are those of the pair with the highest work of separation less the cost of its two cuts, which is the potential's less what the bare slabs gain in DFT. Band edges are those of the unstrained bulk crystals in HSE06, plus any spin–orbit shift from r²SCAN in VASP, lined up by the atoms' potentials in each slab's middle, and followed to the interface along any field there.", "check_against_measurements": {"summary": "The valence offsets were compared with published measurements on 103 pairs, whatever face was measured, and the conduction offsets on 40, many of them derived from measured gaps. They were 0.91 and 0.93 eV off (root mean square). Half of the valence offsets were within 0.38 eV, but 19 missed by over 1 eV, and the worst by 3.9 eV. Sorted afterwards, those with a face that is said to be made neutral by a partly filled plane, or with a warning of a field, did no better than predicting no change, and those with a gap of over 6 eV were about 1.2 eV off. The work and the dipole are unchecked. About a fifth of the library was added after this comparison: most of its magnets, ordered alloys and semimetals, every crystal of over 24 atoms, and those with Pr, Nd or a noble gas.", "properties": {"valence offset": {"bar": "missed, with a mean error in a change of 0.92 eV, against a bar of 0.35 and 1.76 for predicting no change", "least_change_taken_as_resolved": "0.95 eV"}, "conduction offset": {"bar": "missed, with a mean error in a change of 0.70 eV, against a bar of 0.35 and 1.42 for predicting no change", "least_change_taken_as_resolved": "0.95 eV"}}}, "known_limit": "Our DFT code often warns that a k-mesh, which is shifted off Γ, lacks the crystal's symmetry. For 107 bulk crystals with that warning, the HSE06 gaps were within 0.1 eV of VASP's. Its effect on the slabs is untested.", "warnings": ["Nothing tests how far the two crystals would react in time, or whether this interface could be grown. Other faces, endings or oxygen contents can give very different values."], "substrate": {"formula": "PbTiO3", "space_group": "P4mm", "lattice_lengths_A": [3.895, 3.895, 4.133], "face": "(100)", "cells_in_the_ending": 1, "outer_planes_before_relaxing": "TiO₂, PbO at 1.9 Å", "on_the_relaxed_bare_face": "each element's outermost atom lies at a depth of 0.0 Å for O, 0.2 Å for Ti and 1.8 Å for Pb", "hse06_gap_eV": 2.86, "r2scan_rvv10_gap_without_spin_orbit_coupling_eV": 2.0, "spin_orbit_coupling_included": true, "bare_ionisation_energy_eV": 6.12, "bare_electron_affinity_eV": 3.27}, "film": {"formula": "Ga2O3", "space_group": "R-3c", "lattice_lengths_A": [4.985, 4.985, 13.421], "face": "(0001)", "cells_in_the_ending": 1, "outer_planes_before_relaxing": "Ga, O₃ at 0.8 Å, Ga at 1.6 Å, Ga at 2.2 Å", "on_the_relaxed_bare_face": "each element's outermost atom lies at a depth of 0.0 Å for Ga and 0.1 Å for O", "note": "The lattice lengths are the unstrained crystal's, and the bare levels the strained film's.", "hse06_gap_eV": 4.63, "r2scan_rvv10_gap_without_spin_orbit_coupling_eV": 3.53, "spin_orbit_coupling_included": true, "bare_ionisation_energy_eV": 7.99, "bare_electron_affinity_eV": 3.35}, "fit": "3 cells of Ga₂O₃(0001) on 4 of PbTiO₃(100), with [1-100] along [001], in 64.4 Å² and 220 atoms; the film is strained by +4.2% and −4.3% in the plane and +0.3% along its normal", "values": {"valence_offset_eV": -1.19, "conduction_offset_eV": 0.59, "work_of_separation_J_per_m2": 1.52, "shortest_distance_across_A": 1.89, "interface_dipole_eV": 0.67, "alignment": "straddling (type I), with the lower conduction edge in PbTiO₃ and the higher valence edge in PbTiO₃"}, "standard_errors": {}, "definitions": {"valence_offset_eV": "The film's valence edge less the substrate's.", "conduction_offset_eV": "The film's conduction edge less the substrate's.", "work_of_separation_J_per_m2": "The energy to part the interface into two relaxed slabs, with the film still strained.", "shortest_distance_across_A": "The shortest distance between an atom of the substrate and one of the film.", "interface_dipole_eV": "How far joining raises the film's levels against the substrate's, from where a common vacuum level puts them."}, "search": ["the learned potential PET-MAD, with D3's dispersion, relaxed 32 placings of 2 pairs of endings, and has a work of separation of 1.53 J/m² for this one", "PbTiO₃ ends, before relaxing and in one cell of its face, in TiO₂, PbO at 1.9 Å", "Ga₂O₃ ends, before relaxing and in one cell of its face, in Ga, O₃ at 0.8 Å, Ga at 1.6 Å, Ga at 2.2 Å"], "other_endings": ["in the same DFT with PbTiO₃ ending in PbO, TiO₂ at 1.9 Å, which ranks 0.21 J/m² behind: valence offset −1.25 eV, conduction offset +0.52 eV, dipole +1.60 eV and work of separation 1.32 J/m², with a bare ionisation energy of 5.13 eV for PbTiO₃ and Ga–O nearest across (its joined cell's furthest atom, of Pb, moved 0.51 Å)"], "bonding": "shortest distance across 1.89 Å (Ga–O, the film's atom first); contacts within 1.17 times their covalent radii and 0.7 Å of both atoms' shortest: Ga–O 4.7 per nm² at 1.89–1.97 Å, O–Ti 4.7 per nm² at 1.97–2.31 Å", "structure": {"cell_A": [[0.0, 8.266, 0.0], [-7.791, -4.133, 0.0], [0.0, 0.0, 50.4]], "symbols": "Pb O Ti O O Pb O Ti O O Pb O Ti O O Pb O Ti O O Pb O Ti O O Pb O Ti O O Pb O Ti O O Pb O Ti O O Pb O Ti O O Pb O Ti O O Pb O Ti O O Pb O Ti O O Pb O Ti O O Pb O Ti O O Pb O Ti O O Pb O Ti O O Pb O Ti O O Pb O Ti O O Pb O Ti O O Pb O Ti O O Ga O O O Ga Ga O O O Ga Ga O O O Ga Ga O O O Ga Ga O O O Ga Ga O O O Ga Ga O O O Ga Ga O O O Ga Ga O O O Ga Ga O O O Ga Ga O O O Ga Ga O O O Ga Ga O O O Ga Ga O O O Ga Ga O O O Ga Ga O O O Ga Ga O O O Ga Ga O O O Ga Ga O O O Ga Ga O O O Ga Ga O O O Ga Ga O O O Ga Ga O O O Ga Ga O O O Ga", "substrate_atoms": 100, "positions_from_the_learned_potential_A": [[-3.89, -0.17, 7.36], [-1.95, 2.58, 7.35], [-1.94, 2.21, 9.2], [-1.95, 0.44, 9.21], [-3.9, 2.58, 9.23], [-3.89, -0.01, 11.23], [-1.95, 2.56, 11.2], [-1.95, 2.23, 13.14], [-1.95, 0.44, 13.14], [-3.9, 2.54, 13.14], [-3.9, 0.02, 15.08], [-1.95, 2.54, 15.08], [-1.95, 2.23, 17.03], [-1.95, 0.44, 17.03], [-3.9, 2.54, 17.03], [-3.9, 0.02, 18.98], [-1.95, 2.54, 18.98], [-1.93, 2.22, 20.93], [-1.95, 0.44, 20.96], [-3.9, 2.56, 20.92], [-3.82, 0.08, 22.83], [-1.96, 2.61, 22.84], [-1.95, 2.03, 24.83], [-1.88, 0.31, 24.5], [-3.87, 2.27, 24.55], [-3.89, 3.96, 7.36], [-1.95, 6.71, 7.35], [-1.94, 6.35, 9.2], [-1.95, 4.57, 9.21], [-3.9, -1.55, 9.23], [-3.89, 4.12, 11.23], [-1.95, 6.69, 11.2], [-1.95, 6.36, 13.14], [-1.95, 4.58, 13.14], [-3.9, -1.59, 13.14], [-3.9, 4.15, 15.08], [-1.95, 6.68, 15.08], [-1.95, 6.36, 17.03], [-1.95, 4.58, 17.03], [-3.9, -1.59, 17.03], [-3.9, 4.15, 18.98], [-1.95, 6.68, 18.98], [-1.94, 6.35, 20.93], [-1.95, 4.58, 20.86], [-3.89, -1.58, 20.88], [-3.86, 4.08, 22.89], [-2.06, 6.46, 22.94], [-1.76, 6.52, 24.8], [-1.7, 4.66, 25.04], [-3.99, -1.14, 24.97], [-7.78, 3.96, 7.36], [-5.85, -1.55, 7.35], [-5.84, -1.92, 9.2], [-5.85, 4.57, 9.21], [-0.0, 2.58, 9.23], [-7.78, 4.12, 11.23], [-5.85, -1.57, 11.2], [-5.84, -1.9, 13.14], [-5.84, 4.58, 13.14], [0.0, 2.54, 13.14], [0.0, 0.02, 15.08], [-5.84, -1.59, 15.08], [-5.84, -1.9, 17.03], [-5.84, 4.58, 17.03], [0.0, 2.54, 17.03], [0.0, 0.02, 18.98], [-5.84, -1.59, 18.98], [-5.83, -1.88, 20.89], [-5.83, 4.61, 20.89], [-7.77, -1.6, 20.91], [-7.61, -3.96, 22.96], [-5.77, -1.63, 22.9], [-5.86, -1.64, 24.71], [-5.87, 4.74, 24.82], [-0.08, 2.45, 24.67], [-7.78, -0.17, 7.36], [-5.85, 2.58, 7.35], [-5.84, 2.21, 9.2], [-5.85, 0.44, 9.21], [-0.0, 6.71, 9.23], [-7.78, -0.01, 11.23], [-5.85, 2.56, 11.2], [-5.84, 2.23, 13.14], [-5.84, 0.44, 13.14], [0.0, 6.68, 13.14], [0.0, 4.15, 15.08], [-5.84, 2.54, 15.08], [-5.84, 2.23, 17.03], [-5.84, 0.44, 17.03], [0.0, 6.68, 17.03], [0.0, 4.15, 18.98], [-5.84, 2.54, 18.98], [-5.86, 2.22, 20.93], [-5.84, 0.45, 20.92], [-0.02, 6.66, 20.92], [-0.15, 4.22, 22.97], [-5.84, 2.61, 22.84], [-5.77, 2.14, 24.77], [-6.07, 0.42, 24.69], [-7.75, 2.62, 24.69], [-3.33, 0.1, 43.05], [-4.28, -1.39, 42.9], [-1.56, 0.17, 42.93], [-6.97, -2.6, 42.93], [-5.98, -1.29, 42.03], [-3.4, 5.64, 41.68], [-5.24, -2.54, 40.67], [-5.24, 0.03, 40.65], [-7.64, -1.26, 40.7], [-3.45, 0.09, 39.81], [-6.0, -1.22, 39.25], [-4.21, 1.4, 38.41], [-4.21, -1.12, 38.43], [-1.85, 0.14, 38.42], [-3.41, 5.62, 37.59], [-3.45, 0.17, 37.0], [-5.25, 0.25, 36.18], [-2.65, -1.35, 36.16], [-5.01, -2.61, 36.17], [-6.05, -1.27, 35.34], [-3.41, 5.68, 34.76], [-6.81, 0.03, 33.92], [-6.81, -2.5, 33.94], [-4.45, -1.24, 33.93], [-3.41, 0.11, 33.1], [-6.05, -1.21, 32.51], [-2.64, -1.1, 31.7], [-2.65, 1.42, 31.63], [-4.99, 0.16, 31.66], [-3.46, 5.66, 30.88], [-3.41, 0.19, 30.24], [-4.19, -1.33, 29.42], [-1.66, 0.25, 29.36], [-7.05, -2.59, 29.46], [-6.07, -1.25, 28.48], [-3.48, 5.7, 28.06], [-5.23, -2.51, 27.25], [-5.21, 0.05, 27.28], [-7.71, -1.23, 27.27], [-3.55, 0.01, 26.51], [-5.93, 4.23, 43.05], [-6.88, 2.75, 42.9], [-4.16, 4.3, 42.93], [-1.78, 5.66, 42.93], [-0.79, 6.98, 42.03], [-6.0, 1.5, 41.68], [-0.05, 5.73, 40.67], [-0.05, 0.03, 40.65], [-2.45, -1.26, 40.7], [-6.04, 4.22, 39.81], [-0.81, 7.05, 39.25], [-6.81, -2.73, 38.41], [-6.81, 3.01, 38.43], [-4.45, 4.27, 38.42], [-6.01, 1.49, 37.59], [-6.05, 4.3, 37.0], [-0.05, 0.25, 36.18], [-5.24, 2.78, 36.16], [-7.61, 1.52, 36.17], [-0.85, 7.0, 35.34], [-6.01, 1.55, 34.76], [-1.61, 0.03, 33.92], [-1.61, 5.77, 33.94], [-7.04, 2.89, 33.93], [-6.01, 4.24, 33.1], [-0.85, 7.06, 32.51], [-5.24, 3.0, 31.69], [-5.25, -2.72, 31.69], [-7.62, -4.0, 31.67], [-6.08, 1.51, 30.88], [-6.04, 4.33, 30.29], [-6.75, 2.8, 29.4], [-4.27, 4.42, 29.52], [-1.84, 5.69, 29.43], [-0.81, 7.0, 28.44], [-6.05, 1.53, 28.05], [-0.03, 5.67, 27.34], [-0.1, 0.06, 27.21], [-2.4, 6.87, 26.97], [-6.19, 4.35, 26.64], [-0.74, 4.23, 43.05], [-1.69, 2.75, 42.9], [-6.76, 0.17, 42.93], [-4.37, 1.53, 42.93], [-3.38, 2.85, 42.03], [-0.8, 1.5, 41.68], [-2.64, 1.59, 40.67], [-2.64, 4.16, 40.65], [-5.05, 2.87, 40.7], [-0.85, 4.22, 39.81], [-3.41, 2.92, 39.25], [-1.61, 5.54, 38.41], [-1.61, 3.01, 38.43], [-7.04, 0.14, 38.42], [-0.81, 1.49, 37.59], [-0.85, 4.3, 37.0], [-2.65, 4.39, 36.18], [-0.05, 2.78, 36.16], [-2.41, 1.52, 36.17], [-3.45, 2.87, 35.34], [-0.81, 1.55, 34.76], [-4.21, 4.16, 33.92], [-4.21, 1.63, 33.94], [-1.85, 2.89, 33.93], [-0.81, 4.24, 33.1], [-3.45, 2.92, 32.51], [-0.05, 3.03, 31.71], [-0.05, 5.55, 31.68], [-2.42, 4.29, 31.67], [-0.84, 1.5, 30.85], [-0.79, 4.35, 30.28], [-1.58, 2.78, 29.47], [-6.77, 0.25, 29.51], [-4.35, 1.58, 29.28], [-3.31, 2.99, 28.79], [-0.89, 1.51, 28.03], [-2.44, 1.54, 26.74], [-2.79, 4.08, 27.38], [-5.48, 2.67, 26.63], [-1.02, 4.28, 26.78]], "relaxed_positions_A": [[-3.89, -0.17, 7.36], [-1.95, 2.58, 7.35], [-1.94, 2.21, 9.2], [-1.95, 0.44, 9.21], [-3.9, 2.58, 9.23], [-3.89, -0.01, 11.23], [-1.95, 2.56, 11.2], [-1.95, 2.23, 13.14], [-1.95, 0.44, 13.14], [-3.9, 2.54, 13.14], [-3.9, 0.02, 15.08], [-1.95, 2.54, 15.08], [-1.95, 2.23, 17.03], [-1.95, 0.44, 17.03], [-3.9, 2.54, 17.03], [-3.9, 0.02, 18.98], [-1.95, 2.54, 18.98], [-1.93, 2.23, 20.93], [-1.95, 0.45, 20.97], [-3.9, 2.56, 20.93], [-3.83, 0.09, 22.82], [-1.96, 2.6, 22.85], [-1.95, 2.04, 24.82], [-1.87, 0.32, 24.52], [-3.87, 2.25, 24.56], [-3.89, 3.96, 7.36], [-1.95, 6.71, 7.35], [-1.94, 6.35, 9.2], [-1.95, 4.57, 9.21], [-3.9, -1.55, 9.23], [-3.89, 4.12, 11.23], [-1.95, 6.69, 11.2], [-1.95, 6.36, 13.14], [-1.95, 4.58, 13.14], [-3.9, -1.59, 13.14], [-3.9, 4.15, 15.08], [-1.95, 6.68, 15.08], [-1.95, 6.36, 17.03], [-1.95, 4.58, 17.03], [-3.9, -1.59, 17.03], [-3.9, 4.15, 18.98], [-1.95, 6.68, 18.98], [-1.94, 6.35, 20.92], [-1.96, 4.58, 20.88], [-3.89, -1.58, 20.88], [-3.87, 4.1, 22.9], [-2.06, 6.47, 22.94], [-1.76, 6.52, 24.79], [-1.7, 4.66, 25.03], [-3.99, -1.14, 24.97], [-7.78, 3.96, 7.36], [-5.85, -1.55, 7.35], [-5.84, -1.92, 9.2], [-5.85, 4.57, 9.21], [-0.0, 2.58, 9.23], [-7.78, 4.12, 11.23], [-5.85, -1.57, 11.2], [-5.84, -1.9, 13.14], [-5.84, 4.58, 13.14], [0.0, 2.54, 13.14], [0.0, 0.02, 15.08], [-5.84, -1.59, 15.08], [-5.84, -1.9, 17.03], [-5.84, 4.58, 17.03], [0.0, 2.54, 17.03], [0.0, 0.02, 18.98], [-5.84, -1.59, 18.98], [-5.83, -1.88, 20.88], [-5.83, 4.61, 20.9], [-7.77, -1.6, 20.93], [-7.63, -3.97, 22.94], [-5.77, -1.63, 22.91], [-5.86, -1.64, 24.71], [-5.86, 4.74, 24.82], [-0.08, 2.45, 24.68], [-7.78, -0.17, 7.36], [-5.85, 2.58, 7.35], [-5.84, 2.21, 9.2], [-5.85, 0.44, 9.21], [-0.0, 6.71, 9.23], [-7.78, -0.01, 11.23], [-5.85, 2.56, 11.2], [-5.84, 2.23, 13.14], [-5.84, 0.44, 13.14], [0.0, 6.68, 13.14], [0.0, 4.15, 15.08], [-5.84, 2.54, 15.08], [-5.84, 2.23, 17.03], [-5.84, 0.44, 17.03], [0.0, 6.68, 17.03], [0.0, 4.15, 18.98], [-5.84, 2.54, 18.98], [-5.86, 2.22, 20.92], [-5.84, 0.45, 20.93], [-0.02, 6.67, 20.93], [-0.14, 4.22, 22.94], [-5.84, 2.61, 22.85], [-5.78, 2.14, 24.76], [-6.08, 0.42, 24.69], [-7.75, 2.62, 24.69], [-3.34, 0.09, 43.03], [-4.29, -1.39, 42.88], [-1.57, 0.16, 42.91], [-6.98, -2.61, 42.91], [-5.98, -1.29, 42.01], [-3.41, 5.63, 41.66], [-5.24, -2.55, 40.65], [-5.24, 0.02, 40.63], [-7.65, -1.26, 40.68], [-3.45, 0.09, 39.79], [-6.01, -1.22, 39.23], [-4.22, 1.4, 38.39], [-4.21, -1.13, 38.41], [-1.86, 0.13, 38.4], [-3.42, 5.62, 37.57], [-3.45, 0.16, 36.98], [-5.25, 0.25, 36.16], [-2.65, -1.36, 36.14], [-5.01, -2.62, 36.15], [-6.05, -1.27, 35.32], [-3.41, 5.67, 34.74], [-6.81, 0.02, 33.9], [-6.81, -2.51, 33.92], [-4.45, -1.24, 33.91], [-3.42, 0.11, 33.08], [-6.05, -1.21, 32.49], [-2.65, -1.11, 31.69], [-2.65, 1.41, 31.63], [-5.0, 0.16, 31.65], [-3.46, 5.65, 30.86], [-3.42, 0.18, 30.23], [-4.2, -1.34, 29.42], [-1.66, 0.24, 29.36], [-7.05, -2.59, 29.46], [-6.07, -1.25, 28.48], [-3.49, 5.69, 28.05], [-5.23, -2.52, 27.26], [-5.21, 0.05, 27.28], [-7.71, -1.23, 27.26], [-3.56, 0.01, 26.51], [-5.93, 4.23, 43.03], [-6.89, 2.74, 42.88], [-4.16, 4.3, 42.91], [-1.78, 5.66, 42.91], [-0.79, 6.97, 42.01], [-6.0, 1.5, 41.66], [-0.05, 5.72, 40.65], [-0.05, 0.02, 40.63], [-2.45, -1.26, 40.68], [-6.05, 4.22, 39.79], [-0.81, 7.04, 39.23], [-6.81, -2.73, 38.39], [-6.81, 3.01, 38.41], [-4.45, 4.27, 38.4], [-6.01, 1.48, 37.57], [-6.05, 4.3, 36.98], [-0.06, 0.25, 36.16], [-5.25, 2.77, 36.14], [-7.61, 1.51, 36.15], [-0.86, 7.0, 35.32], [-6.01, 1.54, 34.74], [-1.62, 0.02, 33.9], [-1.62, 5.76, 33.92], [-7.05, 2.89, 33.91], [-6.01, 4.24, 33.08], [-0.86, 7.05, 32.49], [-5.25, 3.0, 31.69], [-5.25, -2.73, 31.68], [-7.61, -4.0, 31.66], [-6.08, 1.5, 30.87], [-6.03, 4.32, 30.27], [-6.76, 2.79, 29.4], [-4.26, 4.39, 29.5], [-1.85, 5.69, 29.43], [-0.82, 6.99, 28.42], [-6.06, 1.52, 28.04], [-0.04, 5.66, 27.34], [-0.1, 0.06, 27.21], [-2.4, 6.88, 26.98], [-6.2, 4.35, 26.63], [-0.74, 4.23, 43.03], [-1.69, 2.74, 42.88], [-6.76, 0.16, 42.91], [-4.38, 1.53, 42.91], [-3.39, 2.84, 42.01], [-0.81, 1.5, 41.66], [-2.65, 1.59, 40.65], [-2.65, 4.16, 40.63], [-5.05, 2.87, 40.68], [-0.85, 4.22, 39.79], [-3.41, 2.91, 39.23], [-1.62, 5.53, 38.39], [-1.62, 3.01, 38.41], [-7.05, 0.13, 38.4], [-0.82, 1.48, 37.57], [-0.86, 4.3, 36.98], [-2.66, 4.38, 36.16], [-0.06, 2.77, 36.14], [-2.42, 1.51, 36.15], [-3.45, 2.86, 35.32], [-0.82, 1.54, 34.74], [-4.22, 4.15, 33.9], [-4.21, 1.63, 33.92], [-1.86, 2.89, 33.91], [-0.82, 4.24, 33.08], [-3.45, 2.92, 32.49], [-0.06, 3.02, 31.7], [-0.06, 5.54, 31.67], [-2.42, 4.28, 31.66], [-0.84, 1.49, 30.84], [-0.79, 4.34, 30.26], [-1.59, 2.78, 29.46], [-6.77, 0.24, 29.51], [-4.36, 1.58, 29.29], [-3.32, 2.97, 28.73], [-0.9, 1.51, 28.02], [-2.46, 1.54, 26.77], [-2.78, 4.09, 27.36], [-5.48, 2.68, 26.63], [-1.01, 4.28, 26.76]], "largest_force_eV_per_A": 0.036}, "run_times": ["structure search with the learned potential PET-MAD and D3 (220 atoms): 664 s on 16 vCPUs (AMD EPYC).", "r²SCAN+rVV10 potentials and edges of a bulk crystal in our DFT code, 2 runs (5 to 10 atoms): 4 to 5 s each on 16 vCPUs (AMD EPYC).", "HSE06 band edges of a bulk crystal in our DFT code, 2 runs (5 to 10 atoms): 7 to 10 s each on 16 vCPUs (AMD EPYC).", "r²SCAN+rVV10 relaxation of a slab in our DFT code, 5 runs (100 to 220 atoms): 74 to 610 s each on 16 vCPUs (AMD EPYC, Intel Xeon).", "r²SCAN+rVV10 single point of a slab in our DFT code, 2 runs (220 atoms): 271 to 315 s each on 60 vCPUs (AMD EPYC, Intel Xeon).", "r²SCAN+rVV10 single point of a slab in our DFT code, 3 runs (100 to 120 atoms): 76 to 130 s each on 16 vCPUs (AMD EPYC, Intel Xeon)."]}